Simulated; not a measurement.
{"formula": "Na6Sr3P4S16", "space_group": "R3m", "property": "effective masses", "method": {"name": "r²SCAN without spin–orbit coupling or phonons, as the bare bands' conductivity masses, averaged over each edge's carriers at 300 K", "program": "The DFT code and BoltzTraP2 26.3.1", "known_error": "In our tests against HSE06 with spin–orbit coupling, r²SCAN's mean masses were 8% off for the electrons of 12 semiconductors and 13% off for the holes of nine, which were mostly too light."}, "notes": ["A carrier's mass is the harmonic mean over directions.", "The distance to the next band is the least at one k-point, among the states within 0.1 eV of the edge.", "Spin–orbit coupling splits a degenerate valence top, and can make the holes' density-of-states mass lighter.", "Coordinates of k are in the reciprocal axes of the conventional cell.", "The remaining notes are on the crystal's structure and ground state.", "The gap in r²SCAN is typically 20 to 30% too narrow, by our tests."], "values": {"electron_mass_mₑ": 1.6, "electron_masses_by_direction_mₑ": {"in the ab plane": 3.0, "along c": 0.81}, "electron_density_of_states_mass_mₑ": 1.6, "effective_density_of_conduction_states_at_300_K_per_cm3": 4.9e+19, "conduction_bottom_at": "zone-boundary point k = (0, 1, 0.5)", "distance_to_the_next_conduction_band_eV": 0.47, "hole_mass_mₑ": 1.8, "hole_masses_by_direction_mₑ": {"in the ab plane": 14, "along c": 0.65}, "hole_density_of_states_mass_mₑ": 5.0, "effective_density_of_valence_states_at_300_K_per_cm3": 2.8e+20, "valence_top_at": "zone-boundary point k = (0, 1, 0.5)", "distance_to_the_next_valence_band_eV": 0.0}, "structure": {"cell": {"a": 19.463, "c": 6.143}, "sites": [["Na", "18c", 0.0239, 0.2409, 0], ["Sr", "9b", 0.2476, 0.7524, 0.1174], ["P", "3a", 0, 0, 0.8575], ["P", "9b", 0.1597, 0.8403, 0.4441], ["S", "3a", 0, 0, 0.5204], ["S", "9b", 0.0999, 0.9001, 0.3747], ["S", "9b", 0.1711, 0.8289, 0.7738], ["S", "9b", 0.2748, 0.7252, 0.6159], ["S", "18c", 0.0971, 0.3669, 0.3049]], "relaxed_in": "r²SCAN", "starting_structure": "a guess, made by putting other elements into another crystal's structure, and relaxing or resizing it with learned potentials"}, "ground_state": {"method": "r²SCAN", "program": "dft", "energy_above_hull_meV_per_atom": 3, "magnetic_order": "none"}, "notes_on_the_results": {"notes": ["Two bands meet at the valence top, to within 5 meV."]}, "run_times": {"this_property": ["r²SCAN single point with band energies, 5 runs (29 atoms, 16 k-points): from 21 s (bands at 19 k-points) to 2.1 min (bands at 320 k-points) on 16 vCPUs, summing to 4.0 min.", "BoltzTraP2, band interpolation and Boltzmann transport (29 atoms, 7 bands, 244 irreducible k-points): 5 s on 4 vCPUs (Intel Xeon).", "Together these used 65 vCPU-minutes."]}}